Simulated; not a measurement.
{"formula": "Mg2Zr3Au3", "space_group": "P6_3/mcm", "property": "orbital make-up of the electronic states", "method": {"name": "r²SCAN, with Löwdin's projections of the states", "program": "our DFT code", "known_error": "In our tests on 61 crystals, our DFT code and VASP agreed within 0.05 eV on a centre and 1 point on a share nine times in ten, but another choice of orbitals often changes a share by 10 to 60% of itself, and typically moves a centre by 0.1 eV, or by 0.3 for an early metal's d and 0.7 for a metal's p."}, "notes": ["Our DFT code projects the states on free atoms' orbitals, made orthogonal by Löwdin's method, and our own script averages over energy, so counts and shares are approximate.", "A shell's centre is the mean energy of the middle 80% of its filled states, over all its element's atoms, and its marks are the means around their 10% and 90% points. Its count includes its share of the bonds, so a formally empty shell has one too.", "Energies are from the Fermi level, and states are counted down to −12 eV, or −17 for Zr 4d. A shell may have gaps between its marks, so its centre is a mean and needn't be a level. Weight in a distant band can pull a mark far out, and the centre too.", "Densities of states are of both spins, and are converged to about 5%, except beside narrow peaks and in dips. Those at the Fermi level are averaged over about 0.1 eV, so beside a steep edge they take in its tail.", "The rest of the states lies in shells that aren't named, such as most elements' outer s, or in no orbital, as between the atoms. Most metals' empty p shells aren't projected on, so their neighbours' counts and shares take in part of that weight.", "These states are calculated without spin–orbit coupling, which would split Au 5d."], "structure": {"cell": {"a": 8.189, "c": 5.449}, "sites": [["Mg", "4d", "1/3", "2/3", 0], ["Zr", "6g", 0.2511, 0, 0.25], ["Au", "6g", 0.6031, 0, 0.25]], "relaxed_in": "r²SCAN", "starting_structure": "a guess, made by putting other elements into another crystal's structure, and relaxing or resizing it with learned potentials"}, "values": {"filled_shells": {"Zr 4d": {"electrons_per_atom": 3.2, "centre_eV": -2.05, "lower_mark_eV": -5.8, "upper_mark_eV": -0.3}, "Au 5d": {"electrons_per_atom": 9.6, "centre_eV": -5.56, "lower_mark_eV": -6.2, "upper_mark_eV": -4.7}}, "states_at_the_fermi_level_per_eV_per_atom": 0.5, "mean_states_per_eV_per_atom_in_ranges_from_the_fermi_level": {"−1.5 to 0 eV": 0.63, "−0.3 to 0 eV": 0.55, "0 to 0.3 eV": 0.63, "0 to 1.5 eV": 0.79}, "shares_at_the_fermi_level_percent": {"Zr 4d": 62, "Au 5d": 7, "the rest": 32}, "states_at_the_fermi_level_per_eV_per_atom_of_its_element": {"Zr 4d": 0.82, "Au 5d": 0.086}}, "ground_state": {"method": "r²SCAN", "program": "our DFT code", "energy_above_hull_meV_per_atom": 6, "magnetic_order": "none"}, "notes_on_the_results": {"notes": ["Within 1.5 eV of the Fermi level the density of states, per eV and atom and averaged over about 0.1 eV, is highest (1.33) at +0.45 eV. It stays above half of that from +0.18 to +0.72 eV. Within 1.5 eV of the Fermi level it is lowest (0.48) at −1.25 eV."]}, "run_times": {"this_property": ["Our DFT code, r²SCAN single point with density of states (16 atoms, 175 k-points, 1,200-point k-mesh for the density of states): 33 s on 16 vCPUs (AMD EPYC)."]}}